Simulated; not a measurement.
{"formula": "PdTa4S8", "space_group": "P6_3/mmc", "property": "Bader charges", "method": {"name": "r²SCAN, with Bader's analysis of the density", "program": "our DFT code", "known_error": "In our tests on over 100 crystals, our DFT code's and VASP's mean charges of an element differed by 0.01 e in the median, and by about 0.3 e at most, in perchlorates, where our DFT code's match a calculation with all the electrons."}, "notes": ["A Bader charge is not an oxidation state: in a salt it's usually smaller, and in an alloy it also counts how the atoms share the space.", "Our own script averages the atoms' charges, and gives any maximum of the density on a bond between two like atoms of a non-metal or metalloid to those atoms.", "Electrons between the atoms, as in an electride, count as an atom's unless the density has a maximum there.", "The values leave out spin–orbit coupling.", "The remaining notes are on the crystal's structure and ground state.", "r²SCAN can give a metal moments that are too large, or that the real one lacks, and can choose the wrong order."], "values": {"mean_charges_e": {"Pd": 0.45, "Ta": 1.76, "S": -0.94}, "mean_basin_volumes_Å3": {"Pd": 15.8, "Ta": 12.9, "S": 21.7}}, "structure": {"cell": {"a": 6.688, "c": 12.432}, "sites": [["Pd", "2a", 0, 0, 0], ["Ta", "2b", 0, 0, 0.25], ["Ta", "6h", 0.4925, 0.985, 0.25], ["S", "4f", "1/3", "2/3", 0.1199], ["S", "12k", 0.1692, 0.3384, 0.6275]], "relaxed_in": "r²SCAN", "starting_structure": "a guess, made by putting other elements into another crystal's structure, and relaxing or resizing it with learned potentials"}, "ground_state": {"method": "r²SCAN", "program": "our DFT code", "energy_above_hull_meV_per_atom": 0, "magnetic_order": "ferromagnetic"}, "run_times": {"this_property": ["Our DFT code, r²SCAN single point with Bader charges (26 atoms, 180 k-points, spin-polarised): 89 s on 16 vCPUs (AMD EPYC)."]}}